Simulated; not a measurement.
{"series": "Light impurities in Ag, between the sites", "what_changes": "the guest", "about": "These values are gathered from the members' own records, and the series may have further members that aren't given here. A pair of members is compared in the methods that have both. The methods disagree on it if two put it in opposite orders, each by more than any stated margin, and it's otherwise too close to tell if one is within that margin. Signs are counted likewise. A percentage is null where the mean size is within the margin. Agreement between methods doesn't show that they're right.", "quantities": [{"quantity": "the static solution energy from the guest's element, in eV", "methods_and_checks": [{"for": ["H"], "about": "Calculated in VASP, in an ideal crystal, at r²SCAN's structures, which began from learned potentials' searches. The other methods are single points. A check against measurements of hydrogen in metals met our marks for the heats of solution, solubilities and vacancies' binding or dissociation energies."}, {"for": ["C", "N", "O"], "about": "Calculated in VASP, in an ideal crystal, at r²SCAN's structures, which began from learned potentials' searches. The other methods are single points. A check against measurements of B, C, N or O in metals missed our marks for the heats of solution."}, {"for": ["F", "Cl"], "about": "Calculated in VASP, in an ideal crystal, at r²SCAN's structures, which began from learned potentials' searches. The other methods are single points. We found no sound measurement for this sort of guest and host, so these values are unchecked."}], "members": [{"member": "H", "note": "The guest's element is taken as H₂ gas.", "r²SCAN": 0.74, "r²SCAN+rVV10": 0.67, "PBEsol": 0.41, "RPBE": 0.93}, {"member": "C", "note": "The guest's element is taken as diamond, which is not its standard state.", "r²SCAN": 4.12, "r²SCAN+rVV10": 4.1, "PBEsol": 3.8, "RPBE": 4.01}, {"member": "N", "note": "The guest's element is taken as N₂ gas.", "r²SCAN": 3.18, "r²SCAN+rVV10": 3.06, "PBEsol": 2.93, "RPBE": 3.52}, {"member": "O", "note": "The guest's element is taken as O₂ gas.", "r²SCAN": 0.08, "r²SCAN+rVV10": 0.01, "PBEsol": 0.28, "RPBE": 0.5}, {"member": "F", "note": "The guest's element is taken as F₂ gas.", "r²SCAN": -1.26, "r²SCAN+rVV10": -1.26, "PBEsol": -0.62, "RPBE": -0.84}, {"member": "Cl", "note": "The guest's element is taken as Cl₂ gas.", "r²SCAN": 2.04, "r²SCAN+rVV10": 2.03, "PBEsol": 2.37, "RPBE": 2.12}], "agreement": {"margin": 0.03, "all methods": {"on_each_member's_sign": {"agree": 5, "disagree": 0, "too_close_to_tell": 1}, "on_each_pair's_order": {"agree": 15, "disagree": 0}}, "r²SCAN+rVV10 against r²SCAN": {"on_each_member's_sign": {"agree": 5, "disagree": 0, "too_close_to_tell": 1}, "on_each_pair's_order": {"agree": 15, "disagree": 0}, "mean_difference": -0.0483, "mean_absolute_difference_as_percent_of_the_mean_size": 2.5, "mean_absolute_difference_in_changes_between_members_as_percent_of_their_mean_size": 2.2}, "PBEsol against r²SCAN": {"on_each_member's_sign": {"agree": 6, "disagree": 0}, "on_each_pair's_order": {"agree": 15, "disagree": 0}, "mean_difference": 0.045, "mean_absolute_difference_as_percent_of_the_mean_size": 18.1, "mean_absolute_difference_in_changes_between_members_as_percent_of_their_mean_size": 19.3}, "RPBE against r²SCAN": {"on_each_member's_sign": {"agree": 6, "disagree": 0}, "on_each_pair's_order": {"agree": 15, "disagree": 0}, "mean_difference": 0.223, "mean_absolute_difference_as_percent_of_the_mean_size": 13.7, "mean_absolute_difference_in_changes_between_members_as_percent_of_their_mean_size": 10.2}}}, {"quantity": "the static migration barrier in the easiest direction, in eV", "methods_and_checks": [{"for": ["H"], "about": "Calculated in VASP, in an ideal crystal, at r²SCAN's structures, which began from learned potentials' searches. The other methods are single points. A check against measurements of hydrogen in metals missed our marks for the activation energies."}, {"for": ["C", "N", "O"], "about": "Calculated in VASP, in an ideal crystal, at r²SCAN's structures, which began from learned potentials' searches. The other methods are single points. A check against measurements of B, C, N or O in metals missed our marks for the diffusivities."}, {"for": ["F", "Cl"], "about": "Calculated in VASP, in an ideal crystal, at r²SCAN's structures, which began from learned potentials' searches. The other methods are single points. We found no sound measurement for this sort of guest and host, so these values are unchecked."}], "members": [{"member": "H", "r²SCAN": 0.17, "r²SCAN+rVV10": 0.2, "PBEsol": 0.26, "RPBE": 0.13}, {"member": "C", "r²SCAN": 0.87, "r²SCAN+rVV10": 0.88, "PBEsol": 0.9, "RPBE": 0.82}, {"member": "N", "r²SCAN": 0.64, "r²SCAN+rVV10": 0.67, "PBEsol": 0.62, "RPBE": 0.53}, {"member": "O", "r²SCAN": 0.51, "r²SCAN+rVV10": 0.54, "PBEsol": 0.49, "RPBE": 0.41}, {"member": "F", "note": "With vacancies in equilibrium, r²SCAN has only about 10^-6 of the guests as interstitials at 400 °C.", "r²SCAN": 0.31, "r²SCAN+rVV10": 0.34, "PBEsol": 0.31, "RPBE": 0.21}, {"member": "Cl", "note": "With vacancies in equilibrium, r²SCAN has only about 10^-16 of the guests as interstitials at 400 °C.", "r²SCAN": 0.29, "r²SCAN+rVV10": 0.3, "PBEsol": 0.28, "RPBE": 0.19}], "agreement": {"margin": 0.03, "all methods": {"on_each_member's_sign": {"agree": 6, "disagree": 0}, "on_each_pair's_order": {"agree": 13, "disagree": 0, "too_close_to_tell": 2}}, "r²SCAN+rVV10 against r²SCAN": {"on_each_member's_sign": {"agree": 6, "disagree": 0}, "on_each_pair's_order": {"agree": 14, "disagree": 0, "too_close_to_tell": 1}, "mean_difference": 0.0233, "mean_absolute_difference_as_percent_of_the_mean_size": 5.0, "mean_absolute_difference_in_changes_between_members_as_percent_of_their_mean_size": 3.4}, "PBEsol against r²SCAN": {"on_each_member's_sign": {"agree": 6, "disagree": 0}, "on_each_pair's_order": {"agree": 13, "disagree": 0, "too_close_to_tell": 2}, "mean_difference": 0.0117, "mean_absolute_difference_as_percent_of_the_mean_size": 6.1, "mean_absolute_difference_in_changes_between_members_as_percent_of_their_mean_size": 14.9}, "RPBE against r²SCAN": {"on_each_member's_sign": {"agree": 6, "disagree": 0}, "on_each_pair's_order": {"agree": 14, "disagree": 0, "too_close_to_tell": 1}, "mean_difference": -0.0833, "mean_absolute_difference_as_percent_of_the_mean_size": 17.9, "mean_absolute_difference_in_changes_between_members_as_percent_of_their_mean_size": 10.5}}}, {"quantity": "log₁₀ of a lone interstitial's diffusivity in m²/s, in the fastest direction at 400 °C, by transition-state theory with the guest's own vibrations", "methods_and_checks": [{"for": ["H"], "about": "Calculated in VASP, in an ideal crystal, at r²SCAN's structures, which began from learned potentials' searches. The other methods are single points. A check against measurements of hydrogen in metals missed our marks for the activation energies."}, {"for": ["C", "N", "O"], "about": "Calculated in VASP, in an ideal crystal, at r²SCAN's structures, which began from learned potentials' searches. The other methods are single points. A check against measurements of B, C, N or O in metals missed our marks for the diffusivities."}, {"for": ["F", "Cl"], "about": "Calculated in VASP, in an ideal crystal, at r²SCAN's structures, which began from learned potentials' searches. The other methods are single points. We found no sound measurement for this sort of guest and host, so these values are unchecked."}], "members": [{"member": "H", "r²SCAN": -8.2, "r²SCAN+rVV10": -8.4, "PBEsol": -8.8, "RPBE": -8.0}, {"member": "C", "r²SCAN": -11.8, "r²SCAN+rVV10": -11.9, "PBEsol": -12.0, "RPBE": -11.4}, {"member": "N", "r²SCAN": -11.1, "r²SCAN+rVV10": -11.3, "PBEsol": -10.9, "RPBE": -10.2}, {"member": "O", "r²SCAN": -10.2, "r²SCAN+rVV10": -10.4, "PBEsol": -10.0, "RPBE": -9.4}, {"member": "F", "note": "With vacancies in equilibrium, r²SCAN has only about 10^-6 of the guests as interstitials at 400 °C.", "r²SCAN": -8.8, "r²SCAN+rVV10": -9.0, "PBEsol": -8.8, "RPBE": -8.0}, {"member": "Cl", "note": "With vacancies in equilibrium, r²SCAN has only about 10^-16 of the guests as interstitials at 400 °C.", "r²SCAN": -8.5, "r²SCAN+rVV10": -8.7, "PBEsol": -8.5, "RPBE": -7.8}], "agreement": {"margin": 0.3, "all methods": {"on_each_member's_sign": {"agree": 6, "disagree": 0}, "on_each_pair's_order": {"agree": 12, "disagree": 0, "too_close_to_tell": 3}}, "r²SCAN+rVV10 against r²SCAN": {"on_each_member's_sign": {"agree": 6, "disagree": 0}, "on_each_pair's_order": {"agree": 13, "disagree": 0, "too_close_to_tell": 2}, "mean_difference": -0.183, "mean_absolute_difference_as_percent_of_the_mean_size": 1.9, "mean_absolute_difference_in_changes_between_members_as_percent_of_their_mean_size": 1.8}, "PBEsol against r²SCAN": {"on_each_member's_sign": {"agree": 6, "disagree": 0}, "on_each_pair's_order": {"agree": 12, "disagree": 0, "too_close_to_tell": 3}, "mean_difference": -0.0667, "mean_absolute_difference_as_percent_of_the_mean_size": 2.0, "mean_absolute_difference_in_changes_between_members_as_percent_of_their_mean_size": 19.1}, "RPBE against r²SCAN": {"on_each_member's_sign": {"agree": 6, "disagree": 0}, "on_each_pair's_order": {"agree": 12, "disagree": 0, "too_close_to_tell": 3}, "mean_difference": 0.633, "mean_absolute_difference_as_percent_of_the_mean_size": 6.5, "mean_absolute_difference_in_changes_between_members_as_percent_of_their_mean_size": 17.6}}}]}